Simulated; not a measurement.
{"material": "F-43m CdS(100) on P4/nmm SmSF(001)", "family": "junctions of semiconductors and insulators", "design": {"substrate": "SmSF", "film": "CdS F-43m", "fit": 1}, "method": "One abrupt interface between two stoichiometric slabs in vacuum, at 0 K, with the film strained to the substrate. Indices are on the axes of each space group's standard setting. Each crystal was relaxed beforehand in r²SCAN+rVV10 in VASP. The learned potential PET-MAD ranked its faces and endings, and with D3 chose the arrangement, and but for magnetic metals and some other magnets set the film's thinning and inner displacements and each slab's far face, which DFT holds as they are. r²SCAN+rVV10 in our DFT code (PAW, 480 eV, dipole correction) relaxed up to 6 Å on each side of the interface, and the same atoms of each slab alone, for up to three pairs of endings. The values are those of the pair with the highest work of separation less the cost of its two cuts, which is the potential's less what the bare slabs gain in DFT. Band edges are those of the unstrained bulk crystals in HSE06, plus any spin–orbit shift from r²SCAN in VASP, lined up by the atoms' potentials in each slab's middle, and followed to the interface along any field there.", "check_against_measurements": {"summary": "The valence offsets were compared with published measurements on 103 pairs, whatever face was measured, and the conduction offsets on 40, many of them derived from measured gaps. They were 0.91 and 0.93 eV off (root mean square). Half of the valence offsets were within 0.38 eV, but 19 missed by over 1 eV, and the worst by 3.9 eV. Sorted afterwards, those with a face that is said to be made neutral by a partly filled plane, or with a warning of a field, did no better than predicting no change, and those with a gap of over 6 eV were about 1.2 eV off. The work and the dipole are unchecked. About a fifth of the library was added after this comparison: most of its magnets, ordered alloys and semimetals, every crystal of over 24 atoms, and those with Pr, Nd or a noble gas.", "properties": {"valence offset": {"bar": "missed, with a mean error in a change of 0.92 eV, against a bar of 0.35 and 1.76 for predicting no change", "least_change_taken_as_resolved": "0.95 eV"}, "conduction offset": {"bar": "missed, with a mean error in a change of 0.70 eV, against a bar of 0.35 and 1.42 for predicting no change", "least_change_taken_as_resolved": "0.95 eV"}}}, "known_limit": "Where our DFT code holds a lanthanide's 4f shell in the core, it uses pslibrary's PAW files with an added f projector. That projector was set by agreement with VASP, so a repeat in VASP isn't wholly independent. Our DFT code often warns that a k-mesh, which is shifted off Γ, lacks the crystal's symmetry. For 107 bulk crystals with that warning, the HSE06 gaps were within 0.1 eV of VASP's. Its effect on the slabs is untested.", "warnings": ["The 4f electrons of Sm are held in the core, as for a trivalent atom, by pslibrary's PAW files with an added f projector that was set by agreement with VASP.", "Nothing tests how far the two crystals would react in time, or whether this interface could be grown. Other faces, endings or oxygen contents can give very different values."], "caution": "Some of these results are doubtful; see the notes after them.", "substrate": {"formula": "SmSF", "space_group": "P4/nmm", "lattice_lengths_A": [3.866, 3.866, 6.854], "face": "(001)", "cells_in_the_ending": 1, "outer_planes_before_relaxing": "S, Sm at 0.9 Å, F₂ at 2.4 Å", "on_the_relaxed_bare_face": "each element's outermost atom lies at a depth of 0.0 Å for S, 0.9 Å for Sm and 2.5 Å for F", "hse06_gap_eV": 2.04, "r2scan_rvv10_gap_without_spin_orbit_coupling_eV": 1.6, "spin_orbit_coupling_included": true, "bare_ionisation_energy_eV": 7.12, "bare_electron_affinity_eV": 5.09}, "film": {"formula": "CdS", "space_group": "F-43m", "lattice_lengths_A": [5.862, 5.862, 5.862], "face": "(100)", "cells_in_the_ending": 2, "outer_planes_before_relaxing": "Cd, S₂ at 1.5 Å, Cd₂ at 2.9 Å", "on_the_relaxed_bare_face": "each element's outermost atom lies at a depth of 0.0 Å for Cd and 0.1 Å for S", "note": "The lattice lengths are the unstrained crystal's, and the bare levels the strained film's.", "hse06_gap_eV": 2.11, "r2scan_rvv10_gap_without_spin_orbit_coupling_eV": 1.5, "spin_orbit_coupling_included": true, "bare_ionisation_energy_eV": 6.34, "bare_electron_affinity_eV": 4.23}, "fit": "4 cells of CdS(100) on 5 of SmSF(001), with [01-1] along [120], in 74.7 Å² and 154 atoms; the film is strained by +4.3% and +4.3% in the plane and −7.3% along its normal", "values": {"valence_offset_eV": 0.87, "conduction_offset_eV": 0.94, "work_of_separation_J_per_m2": 0.35, "shortest_distance_across_A": 2.72, "interface_dipole_eV": 0.08, "alignment": "staggered (type II), with the lower conduction edge in SmSF and the higher valence edge in CdS"}, "standard_errors": {}, "definitions": {"valence_offset_eV": "The film's valence edge less the substrate's.", "conduction_offset_eV": "The film's conduction edge less the substrate's.", "work_of_separation_J_per_m2": "The energy to part the interface into two relaxed slabs, with the film still strained.", "shortest_distance_across_A": "The shortest distance between an atom of the substrate and one of the film.", "interface_dipole_eV": "How far joining raises the film's levels against the substrate's, from where a common vacuum level puts them."}, "search": ["the learned potential PET-MAD, with D3's dispersion, relaxed 32 placings of 2 pairs of endings, and has a work of separation of 0.36 J/m² for this one", "SmSF ends, before relaxing and in one cell of its face, in S, Sm at 0.9 Å, F₂ at 2.4 Å", "CdS(100) is made neutral by a partly filled outer plane, and ends, before relaxing and in 2 cells of its face, in Cd, S₂ at 1.5 Å, Cd₂ at 2.9 Å", "the potential has no spin, and was given Y in place of Sm"], "other_endings": ["in the same DFT with CdS ending in S, Cd₂ at 1.5 Å, S₂ at 2.9 Å, which ranks 0.12 J/m² behind: valence offset +0.48 eV, conduction offset +0.55 eV, dipole +1.16 eV and work of separation 0.52 J/m², with a bare ionisation energy of 7.81 eV for CdS and Cd–S nearest across (its joined cell's furthest atom, of S, moved 1.63 Å; less sure, for a rearranged joined cell)"], "bonding": "shortest distance across 2.72 Å (Cd–S, the film's atom first); contacts within 1.17 times their covalent radii and 0.7 Å of both atoms' shortest: Cd–S 2.7 per nm² at 2.72 Å, S–Sm 2.7 per nm² at 3.34–3.35 Å", "structure": {"cell_A": [[3.866, 7.732, 0.0], [-7.732, 3.866, 0.0], [0.0, 0.0, 53.76]], "symbols": "S Sm F F Sm S S Sm F F Sm S S Sm F F Sm S S Sm F F Sm S S Sm F F Sm S S Sm F F Sm S S Sm F F Sm S S Sm F F Sm S S Sm F F Sm S S Sm F F Sm S S Sm F F Sm S S Sm F F Sm S S Sm F F Sm S S Sm F F Sm S S Sm F F Sm S Cd S S Cd Cd S S Cd Cd S S Cd Cd S S Cd Cd S S Cd Cd S S Cd Cd S S Cd Cd S S Cd Cd S S Cd Cd S S Cd Cd S S Cd Cd S S Cd Cd S S Cd Cd S S Cd Cd S S Cd Cd S S Cd", "substrate_atoms": 90, "positions_from_the_learned_potential_A": [[-1.93, 3.87, 6.73], [-3.86, 5.8, 7.66], [-3.86, 3.87, 9.16], [-1.93, 5.8, 9.16], [-1.94, 3.87, 10.68], [-3.87, 5.8, 11.49], [-1.93, 3.87, 13.51], [-3.87, 5.8, 14.36], [-3.87, 3.87, 15.92], [-1.93, 5.8, 15.92], [-1.93, 3.87, 17.48], [-3.87, 5.8, 18.34], [-1.93, 3.87, 20.36], [-3.89, 5.78, 21.17], [-3.85, 3.86, 22.67], [-1.91, 5.81, 22.7], [-1.93, 3.86, 24.09], [-3.78, 5.7, 25.15], [-1.93, 7.73, 6.73], [-3.86, 9.66, 7.66], [-3.86, 7.73, 9.16], [-1.93, 9.67, 9.16], [-1.94, 7.73, 10.68], [-3.87, 9.67, 11.49], [-1.93, 7.73, 13.51], [-3.87, 9.67, 14.36], [-3.87, 7.73, 15.92], [-1.93, 9.67, 15.92], [-1.93, 7.73, 17.48], [-3.87, 9.67, 18.34], [-1.93, 7.73, 20.36], [-3.87, 9.66, 21.17], [-3.87, 7.68, 22.72], [-1.96, 9.65, 22.66], [-1.98, 7.74, 24.13], [-3.86, 9.66, 25.04], [-5.79, 3.87, 6.73], [0.01, 1.93, 7.66], [-7.72, 3.87, 9.16], [-5.8, 5.8, 9.16], [-5.8, 3.87, 10.68], [0.0, 1.93, 11.49], [-5.8, 3.87, 13.51], [0.0, 1.93, 14.36], [0.0, 0.0, 15.92], [-5.8, 5.8, 15.92], [-5.8, 3.87, 17.48], [0.0, 1.93, 18.34], [-5.8, 3.87, 20.36], [0.02, 1.95, 21.17], [0.01, 0.05, 22.72], [-5.8, 5.8, 22.77], [-5.88, 3.93, 24.37], [-0.09, 2.03, 25.15], [-5.79, 7.73, 6.73], [0.01, 5.8, 7.66], [0.01, 3.87, 9.16], [1.94, 5.8, 9.16], [1.93, 3.87, 10.68], [0.0, 5.8, 11.49], [-5.8, 7.73, 13.51], [0.0, 5.8, 14.36], [0.0, 3.87, 15.92], [1.93, 5.8, 15.92], [-5.8, 7.73, 17.48], [0.0, 5.8, 18.34], [-5.8, 7.73, 20.36], [0.02, 5.79, 21.16], [-0.02, 3.87, 22.67], [1.97, 5.83, 22.65], [-5.71, 7.66, 24.42], [0.08, 5.82, 25.02], [1.94, 7.73, 6.73], [-3.86, 1.93, 7.66], [0.01, 7.73, 9.16], [-1.93, 1.93, 9.16], [1.93, 7.73, 10.68], [-3.87, 1.93, 11.49], [1.93, 7.73, 13.51], [-3.87, 1.93, 14.36], [0.0, 7.73, 15.92], [-1.93, 1.93, 15.92], [1.93, 7.73, 17.48], [-3.87, 1.93, 18.34], [1.93, 7.73, 20.36], [-0.02, 9.67, 21.15], [0.0, 7.73, 22.7], [-1.95, 1.92, 22.69], [1.97, 7.71, 24.13], [-0.08, 9.64, 25.01], [-2.9, 6.8, 47.03], [-1.87, 8.89, 46.9], [-3.95, 4.72, 46.9], [-3.88, 9.7, 45.52], [-5.81, 5.83, 45.52], [-6.79, 3.9, 44.13], [-2.9, 1.95, 44.13], [-0.98, 0.99, 42.78], [-4.84, 2.92, 42.78], [-1.94, 8.72, 41.42], [-3.88, 4.86, 41.42], [-1.94, 3.89, 40.06], [-5.81, 5.82, 40.06], [-6.78, 3.89, 38.71], [-2.91, 1.96, 38.71], [-2.91, 6.79, 37.35], [-4.84, 2.92, 37.35], [-1.94, 8.72, 35.99], [-3.88, 4.86, 35.99], [-3.88, 9.69, 34.63], [-5.81, 5.82, 34.63], [-6.78, 3.89, 33.28], [-2.91, 1.96, 33.28], [-2.91, 6.79, 31.92], [-4.84, 2.92, 31.92], [-2.07, 8.81, 30.56], [-4.01, 4.9, 30.61], [-1.95, 3.9, 29.51], [-5.82, 5.81, 29.0], [-6.49, 3.82, 27.52], [-2.38, 1.71, 28.27], [-4.39, 2.69, 27.51], [-0.97, 1.0, 47.03], [0.07, 3.09, 46.9], [1.85, 6.65, 46.9], [-1.95, 3.9, 45.52], [-0.01, 7.76, 45.52], [-0.99, 5.83, 44.13], [-4.83, 7.75, 44.13], [-2.91, 6.79, 42.78], [0.96, 4.86, 42.78], [-0.01, 2.92, 41.42], [1.92, 6.79, 41.42], [-3.88, 9.69, 40.06], [-0.01, 7.76, 40.06], [-0.98, 5.82, 38.71], [-4.84, 7.76, 38.71], [-0.98, 0.99, 37.35], [0.96, 4.86, 37.35], [-0.01, 2.92, 35.99], [1.92, 6.79, 35.99], [-1.94, 3.89, 34.63], [-0.01, 7.76, 34.63], [-0.98, 5.82, 33.28], [-4.84, 7.76, 33.28], [-0.98, 0.99, 31.92], [0.96, 4.86, 31.92], [0.12, 2.88, 30.6], [2.06, 6.69, 30.56], [-3.87, 9.67, 28.88], [-0.0, 7.76, 29.49], [-1.5, 6.08, 28.27], [-5.14, 7.8, 27.52], [0.5, 5.07, 27.53]], "relaxed_positions_A": [[-1.93, 3.87, 6.73], [-3.86, 5.8, 7.66], [-3.86, 3.87, 9.16], [-1.93, 5.8, 9.16], [-1.94, 3.87, 10.68], [-3.87, 5.8, 11.49], [-1.93, 3.87, 13.51], [-3.87, 5.8, 14.36], [-3.87, 3.87, 15.92], [-1.93, 5.8, 15.92], [-1.93, 3.87, 17.48], [-3.87, 5.8, 18.34], [-1.93, 3.87, 20.36], [-3.88, 5.79, 21.22], [-3.88, 3.86, 22.75], [-1.92, 5.81, 22.76], [-1.93, 3.87, 24.23], [-3.79, 5.72, 25.27], [-1.93, 7.73, 6.73], [-3.86, 9.66, 7.66], [-3.86, 7.73, 9.16], [-1.93, 9.67, 9.16], [-1.94, 7.73, 10.68], [-3.87, 9.67, 11.49], [-1.93, 7.73, 13.51], [-3.87, 9.67, 14.36], [-3.87, 7.73, 15.92], [-1.93, 9.67, 15.92], [-1.93, 7.73, 17.48], [-3.87, 9.67, 18.34], [-1.93, 7.73, 20.36], [-3.87, 9.67, 21.23], [-3.87, 7.69, 22.78], [-1.95, 9.67, 22.75], [-1.97, 7.73, 24.27], [-3.87, 9.67, 25.17], [-5.79, 3.87, 6.73], [0.01, 1.93, 7.66], [-7.72, 3.87, 9.16], [-5.8, 5.8, 9.16], [-5.8, 3.87, 10.68], [0.0, 1.93, 11.49], [-5.8, 3.87, 13.51], [0.0, 1.93, 14.36], [0.0, 0.0, 15.92], [-5.8, 5.8, 15.92], [-5.8, 3.87, 17.48], [0.0, 1.93, 18.34], [-5.8, 3.87, 20.36], [0.01, 1.94, 21.22], [0.01, 0.04, 22.78], [-5.8, 5.8, 22.82], [-5.85, 3.91, 24.43], [-0.07, 2.01, 25.26], [-5.79, 7.73, 6.73], [0.01, 5.8, 7.66], [0.01, 3.87, 9.16], [1.94, 5.8, 9.16], [1.93, 3.87, 10.68], [0.0, 5.8, 11.49], [-5.8, 7.73, 13.51], [0.0, 5.8, 14.36], [0.0, 3.87, 15.92], [1.93, 5.8, 15.92], [-5.8, 7.73, 17.48], [0.0, 5.8, 18.34], [-5.8, 7.73, 20.36], [0.02, 5.8, 21.21], [0.01, 3.87, 22.75], [1.95, 5.8, 22.74], [-5.75, 7.69, 24.44], [0.06, 5.82, 25.17], [1.94, 7.73, 6.73], [-3.86, 1.93, 7.66], [0.01, 7.73, 9.16], [-1.93, 1.93, 9.16], [1.93, 7.73, 10.68], [-3.87, 1.93, 11.49], [1.93, 7.73, 13.51], [-3.87, 1.93, 14.36], [0.0, 7.73, 15.92], [-1.93, 1.93, 15.92], [1.93, 7.73, 17.48], [-3.87, 1.93, 18.34], [1.93, 7.73, 20.36], [-0.02, 9.67, 21.21], [-0.0, 7.73, 22.77], [-1.95, 1.93, 22.76], [1.97, 7.73, 24.27], [-0.06, 9.65, 25.18], [-2.89, 6.8, 47.24], [-1.86, 8.89, 47.1], [-3.94, 4.71, 47.11], [-3.87, 9.69, 45.72], [-5.8, 5.82, 45.72], [-6.78, 3.89, 44.33], [-2.89, 1.95, 44.33], [-0.97, 0.98, 42.98], [-4.83, 2.92, 42.98], [-1.93, 8.72, 41.63], [-3.87, 4.85, 41.63], [-1.93, 3.88, 40.27], [-5.8, 5.82, 40.27], [-6.77, 3.88, 38.91], [-2.9, 1.95, 38.91], [-2.9, 6.78, 37.55], [-4.83, 2.92, 37.55], [-1.93, 8.72, 36.19], [-3.87, 4.85, 36.19], [-3.87, 9.68, 34.84], [-5.8, 5.82, 34.84], [-6.77, 3.88, 33.48], [-2.9, 1.95, 33.48], [-2.9, 6.78, 32.12], [-4.83, 2.92, 32.12], [-2.06, 8.8, 30.76], [-3.99, 4.89, 30.79], [-1.93, 3.88, 29.7], [-5.8, 5.81, 29.19], [-6.5, 3.82, 27.71], [-2.38, 1.7, 28.44], [-4.41, 2.69, 27.74], [-0.96, 1.0, 47.24], [0.08, 3.09, 47.1], [1.86, 6.64, 47.11], [-1.94, 3.89, 45.72], [-0.0, 7.75, 45.72], [-0.98, 5.83, 44.33], [-4.82, 7.75, 44.33], [-2.9, 6.78, 42.98], [0.97, 4.85, 42.98], [-0.0, 2.92, 41.63], [1.93, 6.78, 41.63], [-3.87, 9.68, 40.27], [-0.0, 7.75, 40.27], [-0.97, 5.82, 38.91], [-4.83, 7.75, 38.91], [-0.97, 0.98, 37.55], [0.97, 4.85, 37.55], [-0.0, 2.92, 36.19], [1.93, 6.78, 36.19], [-1.93, 3.88, 34.84], [-0.0, 7.75, 34.84], [-0.97, 5.82, 33.48], [-4.83, 7.75, 33.48], [-0.97, 0.98, 32.12], [0.97, 4.85, 32.12], [0.12, 2.88, 30.79], [2.06, 6.69, 30.76], [-3.87, 9.67, 29.09], [0.0, 7.75, 29.69], [-1.48, 6.07, 28.44], [-5.1, 7.8, 27.71], [0.54, 5.07, 27.74]], "largest_force_eV_per_A": 0.021}, "notes_on_the_results": {"warnings": ["CdS's bare levels, and so the dipole, are those of its partly filled plane, and may be far from a real surface's. So may the line-up, where the crystals hardly bond."]}, "run_times": ["structure search with the learned potential PET-MAD and D3 (154 atoms): 321 s on 16 vCPUs (AMD EPYC).", "r²SCAN+rVV10 potentials and edges of a bulk crystal in our DFT code, 2 runs (2 to 6 atoms): 4 to 13 s each on 16 vCPUs (AMD EPYC, Intel Xeon).", "HSE06 band edges of a bulk crystal in our DFT code (6 atoms): 72 s on 16 vCPUs (Intel Xeon).", "HSE06 band edges of a bulk crystal in our DFT code (2 atoms): 7 s on 16 vCPUs (Intel Xeon).", "r²SCAN+rVV10 relaxation of a slab in our DFT code, 5 runs (64 to 154 atoms): 25 to 532 s each on 16 vCPUs (AMD EPYC, Intel Xeon).", "r²SCAN+rVV10 single point of a slab in our DFT code, 5 runs (64 to 154 atoms): 101 to 494 s each on 16 vCPUs (AMD EPYC, Intel Xeon)."]}